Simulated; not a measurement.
{"series": "Clusters of 5 atoms on bare monoclinic ZrO₂(-111)", "what_changes": "the metal", "about": "These values are gathered from the members' own records, and the series may have further members that aren't given here. A pair of members is compared in the methods that have both. The methods disagree on it if two put it in opposite orders, each by more than any stated margin, and it's otherwise too close to tell if one is within that margin. Signs are counted likewise. A percentage is null where the mean size is within the margin. Agreement between methods doesn't show that they're right.", "quantities": [{"quantity": "heaped less flat, for the whole cluster (positive if flat is lower), in eV", "methods_and_checks": ["Slab DFT in our DFT code, on the lowest flat and heaped clusters that a search with learned potentials and DFT found. Each semilocal method relaxed those, and any hybrid's or VASP's values are single points. A positive binding is a gain. One that breaks or much stretches a bond of the slab counts as reacted, and is used only where no other was found, or where most clusters react. A cluster is heaped if an atom sits on top of others, or stands over 1.2 Å above one and clearly further from the slab, so an upright one counts. Any other is called flat, and can be tilted, puckered or even three-dimensional. Either may be a saddle. This method missed our own marks against measurements. In r²SCAN+rVV10, dimers' binding on metals had a median error of 47% (0.09 eV; always guessing the measured median gives 34%), too strong in 6 of 14, with the right sign in 10 of 11 changes over 0.1 eV. Lone atoms' binding, nearly all on metals, had a median error of 26% (0.53 eV; always guessing the measured median gives 15%), too strong in 21 of 26, with the right sign in 48 of 62 changes over 0.1 eV. Whether the flat cluster of six is the lower gave the observed wetting in 50 of 59 pairs, and wrongly said 'wets' in 9 and 'does not wet' in 0, while guessing that metals alone are wetted gets 50. No nitride, silica or passivated face was among these. The search can miss a form's lowest cluster, and the slab, its mesh or a sheet's cell can be too small. A search of twice the effort from another seed, on 25 random pairs whose surface mostly stays intact, ended over 0.1 eV lower for 8 of 129 structures and as much higher for 1 (by at most 1.2 eV, or 11% of that one's binding against free atoms). It found 6 forms that the first hadn't, and missed 3. With a denser mesh (and a metal one layer thicker) or a wider sheet, the binding per atom of 12 clusters of four against free atoms moved by at most 0.09 eV (2%). Heaped less flat moved by at most 0.11 eV (10% of its mean size), but for one case whose new search missed the lowest heap, by 2.0 eV."], "members": [{"member": "Co", "note": "Its flat form's atoms differ in height by 1.2 Å, so that form isn't a level layer. Its own record lists doubts.", "r²SCAN+rVV10": -0.02, "PBEsol": -0.22, "rev-vdW-DF2": -0.23}, {"member": "Cu", "r²SCAN+rVV10": 0.58, "PBEsol": 0.56, "rev-vdW-DF2": 0.42}, {"member": "Ir", "note": "Its flat form's atoms differ in height by 0.9 Å, so that form isn't a level layer. Its own record lists doubts.", "r²SCAN+rVV10": -0.54, "PBEsol": -0.88, "rev-vdW-DF2": -0.7}, {"member": "Mo", "note": "Its own record lists doubts.", "r²SCAN+rVV10": -0.86, "PBEsol": -0.97, "rev-vdW-DF2": -0.83}, {"member": "Rh", "note": "Its own record lists doubts.", "r²SCAN+rVV10": -1.08, "PBEsol": -1.56, "rev-vdW-DF2": -1.62}, {"member": "Ru", "note": "Its own record lists doubts.", "r²SCAN+rVV10": -1.06, "PBEsol": -1.25, "rev-vdW-DF2": -1.21}, {"member": "W", "note": "Its own record lists doubts.", "r²SCAN+rVV10": -1.11, "PBEsol": -1.26, "rev-vdW-DF2": -1.16}], "agreement": {"margin": 0.05, "all methods": {"on_each_member's_sign": {"agree": 6, "disagree": 0, "too_close_to_tell": 1}, "on_each_pair's_order": {"agree": 18, "disagree": 0, "too_close_to_tell": 3}}, "PBEsol against r²SCAN+rVV10": {"on_each_member's_sign": {"agree": 6, "disagree": 0, "too_close_to_tell": 1}, "on_each_pair's_order": {"agree": 18, "disagree": 0, "too_close_to_tell": 3}, "mean_difference": -0.213, "mean_absolute_difference_as_percent_of_the_mean_size": 28.4, "mean_absolute_difference_in_changes_between_members_as_percent_of_their_mean_size": 24.5}, "rev-vdW-DF2 against r²SCAN+rVV10": {"on_each_member's_sign": {"agree": 6, "disagree": 0, "too_close_to_tell": 1}, "on_each_pair's_order": {"agree": 18, "disagree": 0, "too_close_to_tell": 3}, "mean_difference": -0.177, "mean_absolute_difference_as_percent_of_the_mean_size": 24.8, "mean_absolute_difference_in_changes_between_members_as_percent_of_their_mean_size": 26.5}}}, {"quantity": "binding per atom, against lone adatoms, in eV", "methods_and_checks": ["Slab DFT in our DFT code, on the lowest flat and heaped clusters that a search with learned potentials and DFT found. Each semilocal method relaxed those, and any hybrid's or VASP's values are single points. A positive binding is a gain. One that breaks or much stretches a bond of the slab counts as reacted, and is used only where no other was found, or where most clusters react. A cluster is heaped if an atom sits on top of others, or stands over 1.2 Å above one and clearly further from the slab, so an upright one counts. Any other is called flat, and can be tilted, puckered or even three-dimensional. Either may be a saddle. This method missed our own marks against measurements. In r²SCAN+rVV10, dimers' binding on metals had a median error of 47% (0.09 eV; always guessing the measured median gives 34%), too strong in 6 of 14, with the right sign in 10 of 11 changes over 0.1 eV. Lone atoms' binding, nearly all on metals, had a median error of 26% (0.53 eV; always guessing the measured median gives 15%), too strong in 21 of 26, with the right sign in 48 of 62 changes over 0.1 eV. Whether the flat cluster of six is the lower gave the observed wetting in 50 of 59 pairs, and wrongly said 'wets' in 9 and 'does not wet' in 0, while guessing that metals alone are wetted gets 50. No nitride, silica or passivated face was among these. The search can miss a form's lowest cluster, and the slab, its mesh or a sheet's cell can be too small. A search of twice the effort from another seed, on 25 random pairs whose surface mostly stays intact, ended over 0.1 eV lower for 8 of 129 structures and as much higher for 1 (by at most 1.2 eV, or 11% of that one's binding against free atoms). It found 6 forms that the first hadn't, and missed 3. With a denser mesh (and a metal one layer thicker) or a wider sheet, the binding per atom of 12 clusters of four against free atoms moved by at most 0.09 eV (2%). Heaped less flat moved by at most 0.11 eV (10% of its mean size), but for one case whose new search missed the lowest heap, by 2.0 eV."], "members": [{"member": "Co", "note": "Its flat form's atoms differ in height by 1.2 Å, so that form isn't a level layer. Its own record lists doubts.", "r²SCAN+rVV10": 1.12, "PBEsol": 1.8, "rev-vdW-DF2": 1.62}, {"member": "Cu", "r²SCAN+rVV10": 1.17, "PBEsol": 1.3, "rev-vdW-DF2": 1.14}, {"member": "Ir", "note": "Its flat form's atoms differ in height by 0.9 Å, so that form isn't a level layer. Its own record lists doubts.", "r²SCAN+rVV10": 1.98, "PBEsol": 2.03, "rev-vdW-DF2": 2.03}, {"member": "Mo", "note": "Its own record lists doubts.", "r²SCAN+rVV10": 2.3, "PBEsol": 2.56, "rev-vdW-DF2": 2.52}, {"member": "Rh", "note": "Its own record lists doubts.", "r²SCAN+rVV10": 1.17, "PBEsol": 1.36, "rev-vdW-DF2": 1.27}, {"member": "Ru", "note": "Its own record lists doubts.", "r²SCAN+rVV10": 1.6, "PBEsol": 1.6, "rev-vdW-DF2": 1.59}, {"member": "W", "note": "Its own record lists doubts.", "r²SCAN+rVV10": 2.89, "PBEsol": 2.84, "rev-vdW-DF2": 2.85}], "agreement": {"margin": 0.04, "all methods": {"on_each_member's_sign": {"agree": 7, "disagree": 0}, "on_each_pair's_order": {"agree": 17, "disagree": 3, "too_close_to_tell": 1}}, "PBEsol against r²SCAN+rVV10": {"on_each_member's_sign": {"agree": 7, "disagree": 0}, "on_each_pair's_order": {"agree": 17, "disagree": 3, "too_close_to_tell": 1}, "mean_difference": 0.18, "mean_absolute_difference_as_percent_of_the_mean_size": 11.1, "mean_absolute_difference_in_changes_between_members_as_percent_of_their_mean_size": 34.0}, "rev-vdW-DF2 against r²SCAN+rVV10": {"on_each_member's_sign": {"agree": 7, "disagree": 0}, "on_each_pair's_order": {"agree": 17, "disagree": 2, "too_close_to_tell": 2}, "mean_difference": 0.113, "mean_absolute_difference_as_percent_of_the_mean_size": 7.8, "mean_absolute_difference_in_changes_between_members_as_percent_of_their_mean_size": 26.6}}}, {"quantity": "energy per atom over the bulk metal, in eV", "methods_and_checks": ["Slab DFT in our DFT code, on the lowest flat and heaped clusters that a search with learned potentials and DFT found. Each semilocal method relaxed those, and any hybrid's or VASP's values are single points. A positive binding is a gain. One that breaks or much stretches a bond of the slab counts as reacted, and is used only where no other was found, or where most clusters react. A cluster is heaped if an atom sits on top of others, or stands over 1.2 Å above one and clearly further from the slab, so an upright one counts. Any other is called flat, and can be tilted, puckered or even three-dimensional. Either may be a saddle. This method missed our own marks against measurements. In r²SCAN+rVV10, dimers' binding on metals had a median error of 47% (0.09 eV; always guessing the measured median gives 34%), too strong in 6 of 14, with the right sign in 10 of 11 changes over 0.1 eV. Lone atoms' binding, nearly all on metals, had a median error of 26% (0.53 eV; always guessing the measured median gives 15%), too strong in 21 of 26, with the right sign in 48 of 62 changes over 0.1 eV. Whether the flat cluster of six is the lower gave the observed wetting in 50 of 59 pairs, and wrongly said 'wets' in 9 and 'does not wet' in 0, while guessing that metals alone are wetted gets 50. No nitride, silica or passivated face was among these. The search can miss a form's lowest cluster, and the slab, its mesh or a sheet's cell can be too small. A search of twice the effort from another seed, on 25 random pairs whose surface mostly stays intact, ended over 0.1 eV lower for 8 of 129 structures and as much higher for 1 (by at most 1.2 eV, or 11% of that one's binding against free atoms). It found 6 forms that the first hadn't, and missed 3. With a denser mesh (and a metal one layer thicker) or a wider sheet, the binding per atom of 12 clusters of four against free atoms moved by at most 0.09 eV (2%). Heaped less flat moved by at most 0.11 eV (10% of its mean size), but for one case whose new search missed the lowest heap, by 2.0 eV."], "members": [{"member": "Co", "note": "Its flat form's atoms differ in height by 1.2 Å, so that form isn't a level layer. Its own record lists doubts.", "r²SCAN+rVV10": 1.71, "PBEsol": 1.89, "rev-vdW-DF2": 1.77}, {"member": "Cu", "r²SCAN+rVV10": 1.33, "PBEsol": 1.33, "rev-vdW-DF2": 1.21}, {"member": "Ir", "note": "Its flat form's atoms differ in height by 0.9 Å, so that form isn't a level layer. Its own record lists doubts.", "r²SCAN+rVV10": 2.49, "PBEsol": 2.55, "rev-vdW-DF2": 2.41}, {"member": "Mo", "note": "Its own record lists doubts.", "r²SCAN+rVV10": 2.41, "PBEsol": 2.41, "rev-vdW-DF2": 2.32}, {"member": "Rh", "note": "Its own record lists doubts.", "r²SCAN+rVV10": 1.91, "PBEsol": 2.03, "rev-vdW-DF2": 1.91}, {"member": "Ru", "note": "Its own record lists doubts.", "r²SCAN+rVV10": 2.42, "PBEsol": 2.56, "rev-vdW-DF2": 2.42}, {"member": "W", "note": "Its own record lists doubts.", "r²SCAN+rVV10": 3.02, "PBEsol": 2.91, "rev-vdW-DF2": 2.79}], "agreement": {"margin": 0.04, "all methods": {"on_each_member's_sign": {"agree": 7, "disagree": 0}, "on_each_pair's_order": {"agree": 19, "disagree": 0, "too_close_to_tell": 2}}, "PBEsol against r²SCAN+rVV10": {"on_each_member's_sign": {"agree": 7, "disagree": 0}, "on_each_pair's_order": {"agree": 19, "disagree": 0, "too_close_to_tell": 2}, "mean_difference": 0.0557, "mean_absolute_difference_as_percent_of_the_mean_size": 4.0, "mean_absolute_difference_in_changes_between_members_as_percent_of_their_mean_size": 17.8}, "rev-vdW-DF2 against r²SCAN+rVV10": {"on_each_member's_sign": {"agree": 7, "disagree": 0}, "on_each_pair's_order": {"agree": 19, "disagree": 0, "too_close_to_tell": 2}, "mean_difference": -0.0657, "mean_absolute_difference_as_percent_of_the_mean_size": 3.8, "mean_absolute_difference_in_changes_between_members_as_percent_of_their_mean_size": 16.8}}}]}